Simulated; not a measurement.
{"material": "P6₃/mmc Ti(0001) on P-1 Mg₂V₂O₇(010)", "family": "metals on semiconductors and insulators", "design": {"substrate": "Mg2V2O7", "film": "Ti", "fit": 1}, "method": "One abrupt interface between two stoichiometric slabs in vacuum, at 0 K, with the film strained to the substrate. Indices are on the axes of each space group's standard setting. Each crystal was relaxed beforehand in r²SCAN+rVV10 in VASP. The learned potential PET-MAD ranked its faces and endings, and with D3 chose the arrangement, and but for magnetic metals and some other magnets set the film's thinning and inner displacements and each slab's far face, which DFT holds as they are. r²SCAN+rVV10 in our DFT code (PAW, 480 eV, dipole correction) relaxed up to 6 Å on each side of the interface, and the same atoms of each slab alone, for up to three pairs of endings. The values are those of the pair with the highest work of separation less the cost of its two cuts, which is the potential's less what the bare slabs gain in DFT. Band edges are those of the unstrained bulk crystals in HSE06, plus any spin–orbit shift from r²SCAN in VASP, lined up by the atoms' potentials in each slab's middle, and followed to the interface along any field there.", "check_against_measurements": {"summary": "The barriers were compared with published measurements on 249 pairs, whatever face was measured and with a pair's two barriers related by its measured gap, and were 0.45 eV off for electrons and 0.53 for holes (root mean square), with the largest misses on wide gaps. Their differences between two substrates under one metal beat predicting none, though for electrons only narrowly without the gaps of over 5 eV, but those between two metals on one substrate didn't: they were 0.44 eV off against 0.38, though 70% of those measured at 0.2 eV or more had the right sign. The works were compared with those of 62 pairs, mostly from liquid drops on ceramics or glass and then raised by 28% (the median by which the solid metals' calculated surface energies exceed their liquids' measured surface tensions), and were 0.76 J/m² too high on average, most of all on nitrides, SiC and diamond, and their differences were worse than predicting none (1.04 against 0.54 J/m²). The dipole is unchecked. Where two metals' barriers were calculated to differ by 0.65 eV or more, the measured difference was typically a third of that, so a ranking of metals is the calculation's, and may not hold in real contacts. The 25 electron barriers that were calculated at 0.6 eV or less, with 1.5 eV or more for holes, were 0.5 eV too low on average. About a fifth of the library was added after this comparison: most of its magnets, ordered alloys and semimetals, every crystal of over 24 atoms, and those with Pr, Nd or a noble gas. Eleven electron barriers with those metals, seven of them Cr's, were then 0.77 eV off, or 0.43 without Cr on BN, which was 2.2 eV too low. Three more were stopped unfinished.", "properties": {"electron barrier": {"bar": "missed, with an error in a change of substrate of 0.63 eV, against a bar of 0.40 and 1.31 for predicting no change", "least_change_taken_as_resolved": "0.65 eV"}, "hole barrier": {"bar": "missed, with an error in a change of substrate of 0.80 eV, against a bar of 0.40 and 1.71 for predicting no change", "least_change_taken_as_resolved": "0.8 eV"}}, "failed": {"a barrier's change between two metals on one substrate": "an error of 0.44 eV, against a bar of 0.40 and 0.38 for predicting no change", "work of separation": "an error in a change of 1.04 J/m², against a bar of 0.45 and 0.54 for predicting no change"}}, "known_limit": "Against measurements of liquid metals on crystals with a gap, this method's works of separation did worse than predicting no change. They are those of ideal, clean faces, and can be many times the measured ones, above all on diamond, SiC and nitrides.", "warnings": ["Nothing tests how far the two crystals would react in time, or whether this interface could be grown. Other faces, endings or oxygen contents can give very different values."], "caution": "Some of these results are doubtful; see the notes after them.", "substrate": {"formula": "Mg2V2O7", "space_group": "P-1", "lattice_lengths_A": [4.923, 5.367, 10.513], "face": "(010)", "cells_in_the_ending": 1, "outer_planes_before_relaxing": "O₂, O at 0.4 Å, Mg₂VO at 0.9 Å, VO at 1.7 Å", "on_the_relaxed_bare_face": "each element's outermost atom lies at a depth of 0.0 Å for O, 1.0 Å for V and 1.0 Å for Mg", "hse06_gap_eV": 4.22, "r2scan_rvv10_gap_without_spin_orbit_coupling_eV": 3.02, "spin_orbit_coupling_included": false, "bare_ionisation_energy_eV": 8.69, "bare_electron_affinity_eV": 4.47}, "film": {"formula": "Ti", "space_group": "P6_3/mmc", "lattice_lengths_A": [2.93, 2.93, 4.638], "face": "(0001)", "cells_in_the_ending": 1, "outer_planes_before_relaxing": "Ti, Ti at 2.3 Å", "note": "The lattice lengths are the unstrained crystal's, and the bare levels the strained film's.", "bare_work_function_eV": 4.74}, "fit": "7 cells of Ti(0001) on 1 of Mg₂V₂O₇(010), with [1-100] along [100], in 50.6 Å² and 123 atoms; the film is strained by +0.5% and −3.4% in the plane and +0.7% along its normal", "values": {"electron_barrier_eV": 0.38, "hole_barrier_eV": 3.84, "work_of_separation_J_per_m2": 3.76, "shortest_distance_across_A": 1.9, "interface_dipole_eV": -0.1}, "standard_errors": {"electron_barrier_eV": 0.2, "hole_barrier_eV": 0.2, "interface_dipole_eV": 0.2}, "definitions": {"electron_barrier_eV": "The substrate's conduction edge less the Fermi level.", "hole_barrier_eV": "The Fermi level less the substrate's valence edge.", "work_of_separation_J_per_m2": "The energy to part the interface into two relaxed slabs, with the film still strained.", "shortest_distance_across_A": "The shortest distance between an atom of the substrate and one of the film.", "interface_dipole_eV": "How far joining raises the film's levels against the substrate's, from where a common vacuum level puts them.", "standard_errors": "Rough allowances for tied endings, a field in a slab, charge in r²SCAN's bands or a semimetal's gap on the k-mesh. They aren't statistical, and leave out the method's own error."}, "search": ["the learned potential PET-MAD, with D3's dispersion, relaxed 32 placings, and has a work of separation of 3.92 J/m² for this one", "Mg₂V₂O₇ ends, before relaxing and in one cell of its face, in O₂, O at 0.4 Å, Mg₂VO at 0.9 Å, VO at 1.7 Å", "Ti ends, before relaxing and in one cell of its face, in Ti, Ti at 2.3 Å"], "other_endings": [], "bonding": "shortest distance across 1.90 Å (Ti–O, the film's atom first); contacts within 1.17 times their covalent radii and 0.7 Å of both atoms' shortest: Ti–O 25.7 per nm² at 1.90–2.24 Å", "structure": {"cell_A": [[4.923, 0.0, 0.0], [2.231, 10.274, 0.0], [0.0, 0.0, 44.8]], "symbols": "O O O V Mg Mg O V O O O O O O V O Mg Mg V O O O O O O V Mg Mg O V O O O O O O V O Mg Mg V O O O O O O V Mg Mg O V O O O O O O V O Mg Mg V O O O O O O V Mg Mg O V O O O O O O V O Mg Mg V O O O Ti Ti Ti Ti Ti Ti Ti Ti Ti Ti Ti Ti Ti Ti Ti Ti Ti Ti Ti Ti Ti Ti Ti Ti Ti Ti Ti Ti Ti Ti Ti Ti Ti Ti Ti", "substrate_atoms": 88, "positions_from_the_learned_potential_A": [[3.65, 6.5, 7.13], [5.75, 4.54, 7.43], [2.11, 9.64, 7.59], [4.57, 5.52, 8.13], [2.21, 3.34, 8.17], [3.52, 8.28, 8.17], [3.28, 1.7, 7.84], [3.83, 0.29, 8.57], [5.24, 6.91, 9.05], [3.54, 4.53, 9.09], [4.72, 9.64, 9.12], [2.68, 8.09, 9.96], [1.53, 2.94, 9.98], [4.86, 0.7, 10.03], [6.22, 7.22, 10.48], [1.73, 5.77, 11.09], [3.81, 9.35, 11.05], [2.93, 4.21, 11.05], [0.68, 1.93, 11.02], [5.25, 8.04, 11.62], [4.23, 2.74, 11.74], [1.77, 0.92, 11.89], [4.11, 5.25, 12.36], [1.68, 3.43, 12.58], [2.95, 8.49, 12.75], [5.17, 4.23, 13.23], [3.01, 1.97, 13.26], [4.42, 7.11, 13.27], [4.21, 0.42, 13.38], [2.02, 9.24, 13.96], [5.87, 5.62, 14.11], [4.39, 3.26, 14.36], [5.59, 8.32, 14.48], [3.35, 6.91, 15.03], [2.32, 1.69, 15.14], [3.07, 9.61, 15.39], [2.0, 5.99, 15.54], [2.5, 4.54, 16.12], [4.52, 8.12, 16.24], [3.7, 2.98, 16.24], [1.53, 0.72, 16.28], [5.99, 6.74, 16.75], [5.03, 1.53, 16.92], [4.85, 9.97, 17.13], [4.88, 4.02, 17.53], [2.47, 2.19, 17.74], [3.74, 7.25, 17.91], [1.04, 2.99, 18.39], [3.79, 0.73, 18.42], [5.2, 5.87, 18.43], [2.31, 9.45, 18.55], [2.8, 8.0, 19.13], [1.73, 4.38, 19.27], [5.17, 2.02, 19.52], [6.37, 7.08, 19.64], [4.14, 5.67, 20.19], [3.1, 0.45, 20.31], [3.86, 8.37, 20.55], [2.78, 4.75, 20.7], [3.28, 3.3, 21.28], [5.3, 6.88, 21.4], [4.48, 1.74, 21.41], [4.55, 9.76, 21.44], [1.85, 5.51, 21.91], [0.87, 0.21, 22.12], [5.6, 8.68, 22.28], [0.83, 2.76, 22.81], [3.25, 0.93, 22.96], [4.57, 6.19, 23.23], [1.77, 1.62, 23.68], [6.75, 9.61, 23.55], [5.85, 4.62, 23.42], [2.75, 7.98, 24.2], [3.52, 6.58, 24.52], [2.55, 2.5, 25.0], [0.73, 0.65, 24.67], [2.31, 5.29, 24.85], [4.71, 4.3, 25.12], [5.61, 9.69, 25.32], [4.41, 7.06, 26.09], [3.33, 3.89, 26.1], [4.15, 2.35, 27.2], [5.8, 5.54, 26.14], [4.03, 1.24, 25.52], [4.47, 8.95, 26.37], [1.67, 3.96, 27.29], [3.1, 9.82, 27.29], [1.71, 6.73, 27.42], [2.47, 2.38, 37.67], [3.28, 0.96, 35.47], [2.5, 2.37, 33.11], [3.29, 1.04, 30.75], [2.5, 2.48, 28.44], [4.9, 3.85, 37.67], [0.78, 2.43, 35.47], [4.93, 3.84, 33.11], [0.8, 2.42, 30.69], [4.94, 3.82, 28.45], [4.84, 6.78, 37.67], [5.64, 5.36, 35.47], [4.86, 6.77, 33.11], [5.59, 5.39, 30.71], [4.83, 6.89, 28.34], [2.41, 5.31, 37.67], [3.21, 3.89, 35.47], [2.43, 5.3, 33.11], [3.22, 3.88, 30.76], [2.46, 5.36, 28.58], [4.77, 9.72, 37.67], [5.57, 8.3, 35.47], [4.79, 9.71, 33.11], [5.66, 8.2, 30.8], [4.69, 9.65, 28.69], [2.34, 8.25, 37.67], [3.14, 6.83, 35.47], [2.37, 8.24, 33.11], [3.21, 6.97, 30.72], [2.23, 8.33, 28.33], [4.97, 0.91, 37.67], [3.08, 9.76, 35.47], [4.99, 0.9, 33.11], [2.96, 9.8, 30.84], [4.92, 0.95, 28.41]], "relaxed_positions_A": [[3.65, 6.5, 7.13], [5.75, 4.54, 7.43], [2.11, 9.64, 7.59], [4.57, 5.52, 8.13], [2.21, 3.34, 8.17], [3.52, 8.28, 8.17], [3.28, 1.7, 7.84], [3.83, 0.29, 8.57], [5.24, 6.91, 9.05], [3.54, 4.53, 9.09], [4.72, 9.64, 9.12], [2.68, 8.09, 9.96], [1.53, 2.94, 9.98], [4.86, 0.7, 10.03], [6.22, 7.22, 10.48], [1.73, 5.77, 11.09], [3.81, 9.35, 11.05], [2.93, 4.21, 11.05], [0.68, 1.93, 11.02], [5.25, 8.04, 11.62], [4.23, 2.74, 11.74], [1.77, 0.92, 11.89], [4.11, 5.25, 12.36], [1.68, 3.43, 12.58], [2.95, 8.49, 12.75], [5.17, 4.23, 13.23], [3.01, 1.97, 13.26], [4.42, 7.11, 13.27], [4.21, 0.42, 13.38], [2.02, 9.24, 13.96], [5.87, 5.62, 14.11], [4.39, 3.26, 14.36], [5.59, 8.32, 14.48], [3.35, 6.91, 15.03], [2.32, 1.69, 15.14], [3.07, 9.61, 15.39], [2.0, 5.99, 15.54], [2.5, 4.54, 16.12], [4.52, 8.12, 16.24], [3.7, 2.98, 16.24], [1.53, 0.72, 16.28], [5.99, 6.74, 16.75], [5.03, 1.53, 16.92], [4.85, 9.97, 17.13], [4.88, 4.02, 17.53], [2.47, 2.19, 17.74], [3.74, 7.25, 17.91], [1.04, 2.99, 18.39], [3.79, 0.73, 18.42], [5.2, 5.87, 18.43], [2.31, 9.45, 18.55], [2.8, 8.0, 19.13], [1.73, 4.38, 19.27], [5.17, 2.02, 19.52], [6.37, 7.08, 19.64], [4.14, 5.67, 20.19], [3.1, 0.45, 20.31], [3.86, 8.37, 20.55], [2.78, 4.75, 20.7], [3.28, 3.3, 21.28], [5.3, 6.88, 21.4], [4.48, 1.74, 21.41], [4.55, 9.76, 21.44], [1.85, 5.51, 21.91], [0.86, 0.21, 22.16], [5.62, 8.66, 22.24], [0.8, 2.72, 22.89], [3.23, 0.89, 22.95], [4.64, 6.27, 23.25], [1.72, 1.51, 23.69], [6.75, 9.54, 23.49], [5.88, 4.62, 23.46], [2.84, 8.06, 24.3], [3.7, 6.45, 24.65], [2.5, 2.41, 25.03], [0.72, 0.42, 24.79], [2.28, 5.3, 24.84], [4.65, 4.49, 25.09], [5.42, 9.55, 25.17], [4.43, 7.11, 26.28], [3.32, 3.84, 26.08], [4.23, 2.29, 27.13], [5.85, 5.52, 26.18], [3.95, 1.11, 25.51], [3.93, 8.85, 25.55], [1.72, 3.91, 27.28], [3.32, 9.54, 27.28], [1.75, 6.7, 27.47], [2.58, 2.35, 37.67], [3.39, 0.93, 35.48], [2.61, 2.34, 33.11], [3.42, 1.02, 30.76], [2.59, 2.39, 28.39], [5.01, 3.82, 37.67], [0.89, 2.4, 35.48], [5.04, 3.81, 33.11], [0.93, 2.36, 30.69], [5.02, 3.73, 28.44], [4.94, 6.75, 37.67], [5.75, 5.33, 35.48], [4.97, 6.74, 33.11], [5.68, 5.34, 30.74], [4.93, 6.76, 28.44], [2.52, 5.29, 37.67], [3.32, 3.86, 35.48], [2.54, 5.28, 33.11], [3.33, 3.82, 30.8], [2.55, 5.27, 28.6], [4.88, 9.69, 37.67], [5.68, 8.27, 35.48], [4.9, 9.68, 33.11], [5.72, 8.2, 30.78], [4.8, 9.73, 28.66], [2.45, 8.22, 37.67], [3.25, 6.8, 35.48], [2.48, 8.21, 33.11], [3.28, 6.89, 30.77], [2.43, 8.2, 28.42], [5.08, 0.88, 37.67], [3.19, 9.74, 35.48], [5.1, 0.87, 33.11], [3.08, 9.77, 30.79], [5.04, 0.84, 28.36]], "largest_force_eV_per_A": 0.05}, "notes_on_the_results": {"warnings": ["The Fermi level has reached r²SCAN's own conduction band, whose carriers hold it back, so the barriers are less sure. The edges are read just behind the relaxed atoms.", "The joined cell has rearranged, moving an atom of Mg in Mg₂V₂O₇ by 1.8 Å, and another search could end elsewhere.", "The crystals have begun to react or mix, and the values include that. These atoms have lost at least half of their shortest bonds to their own crystal, and are bonded to the other: 1 O of Mg₂V₂O₇ (from V to Ti)."]}, "run_times": ["structure search with the learned potential PET-MAD and D3 (123 atoms): 378 s on 16 vCPUs (AMD EPYC).", "r²SCAN+rVV10 potentials and edges of a bulk crystal in our DFT code (22 atoms): 8 s on 16 vCPUs (AMD EPYC).", "HSE06 band edges of a bulk crystal in our DFT code (22 atoms): 21 s on 16 vCPUs (Intel Xeon).", "r²SCAN+rVV10 relaxation of a slab in our DFT code, 3 runs (35 to 123 atoms): 47 to 1,782 s each on 16 vCPUs (Intel Xeon).", "r²SCAN+rVV10 single point of a slab in our DFT code, 3 runs (35 to 123 atoms): 94 to 402 s each on 16 vCPUs (AMD EPYC)."]}